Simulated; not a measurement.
{"material": "amorphous Ge₂₂Se₆₂.₄Te₁₅.₆", "family": "chalcogenide glasses", "design": {"Ge": 22, "As": 0, "Sb": 0, "Si": 0, "Ga": 0, "chalcogens": {"Se": 80, "Te": 20}}, "nominal_atomic_percent": {"Ge": 22, "Se": 62.4, "Te": 15.6}, "method": "One small cell of this glass, which a learned potential quenched from the melt. r²SCAN-D3 in the DFT code relaxed the atoms without spin, in a cell whose volume the potential had set, and HSE06 was run on the result. A gap lies between a cell's highest filled and lowest empty levels at Γ. The gap without tail states leaves about four orbitals per hundred atoms out of each band. The formation energy is from the elements' crystals, with no correction. The quench is many orders of magnitude faster than any real melt's, and the glass has no hydrogen or pores, so a deposited film may be denser or lighter. This composition may crystallise or unmix when it is really melted. In tests r²SCAN-D3 lowered the potential's resting cells by 20 to 75 meV/atom, so the potential's structures are approximate.", "check_against_measurements": "None of these values has been checked against measurements.", "atoms_in_the_cell": {"Ge": 18, "Se": 51, "Te": 13}, "shows_crystalline_order": false, "formation_energy_ev_per_atom": -0.094, "r2scan_gap_ev": 1.017, "r2scan_gap_without_tail_states_ev": 1.565, "hse06_gap_ev": 1.484, "hse06_gap_without_tail_states_ev": 2.117, "relaxation": {"converged": true, "steps": 27, "energy_change_ev": -2.515, "largest_force_left_ev_per_angstrom": 0.05}, "structure_from_the_learned_potential": {"cubic_cell_side_angstrom": 13.975, "positions_angstrom": {"Ge": [[2.976, 11.715, 13.296], [0.25, 12.136, 1.617], [8.234, 8.635, 9.591], [6.913, 2.639, 12.528], [13.314, 3.03, 8.342], [7.42, 2.122, 4.556], [12.848, 5.747, 0.212], [4.216, 6.791, 4.178], [0.184, 6.707, 8.142], [3.753, 4.121, 12.816], [5.088, 11.614, 10.025], [10.461, 7.701, 0.349], [8.953, 5.286, 5.045], [2.137, 4.986, 1.832], [10.791, 2.917, 5.487], [10.543, 7.757, 7.057], [3.923, 0.748, 11.526], [12.976, 9.787, 8.847]], "Se": [[12.777, 13.201, 0.04], [12.722, 8.101, 13.751], [1.994, 13.755, 12.556], [7.814, 10.265, 7.881], [4.904, 12.083, 0.627], [3.294, 2.932, 10.817], [12.999, 1.454, 0.787], [3.253, 4.652, 3.929], [5.974, 7.095, 2.618], [9.74, 9.543, 11.246], [13.793, 5.175, 2.33], [13.037, 11.031, 3.383], [12.954, 11.434, 10.565], [11.015, 12.217, 3.305], [7.099, 4.395, 3.867], [1.128, 4.591, 8.617], [6.269, 1.658, 6.615], [8.173, 13.437, 10.608], [0.831, 10.295, 7.381], [5.441, 10.37, 7.986], [11.366, 3.594, 9.584], [6.005, 4.688, 13.315], [10.999, 10.051, 7.523], [1.409, 10.398, 0.529], [6.201, 0.963, 2.878], [13.087, 7.704, 9.997], [9.42, 4.048, 7.042], [0.028, 1.273, 2.938], [1.763, 13.716, 2.545], [10.021, 13.48, 12.081], [10.509, 5.339, 0.376], [10.842, 4.579, 3.774], [9.592, 1.082, 4.592], [5.527, 0.843, 13.258], [13.846, 4.57, 12.353], [12.995, 2.322, 6.081], [9.524, 6.739, 8.949], [2.666, 7.001, 0.626], [2.675, 3.01, 0.633], [2.359, 8.259, 3.916], [6.265, 13.267, 6.428], [2.786, 6.267, 12.376], [9.945, 8.697, 2.425], [6.972, 11.606, 11.48], [4.522, 13.82, 9.4], [8.636, 8.362, 12.938], [5.225, 7.082, 6.356], [8.991, 0.082, 0.151], [8.834, 7.62, 5.39], [8.861, 2.44, 13.917], [7.429, 2.574, 10.225]], "Te": [[2.266, 8.274, 7.852], [3.22, 10.24, 11.179], [3.885, 10.274, 4.015], [6.581, 12.667, 3.961], [12.325, 13.329, 8.991], [9.69, 11.063, 1.443], [12.648, 6.598, 6.049], [5.911, 7.815, 10.434], [12.13, 2.739, 11.92], [6.4, 5.101, 9.697], [0.506, 0.961, 9.436], [5.133, 4.71, 7.268], [5.256, 9.564, 1.719]]}}, "structure_relaxed_by_dft": {"cubic_cell_side_angstrom": 13.975, "positions_angstrom": {"Ge": [[2.813, 11.853, 13.234], [0.463, 12.416, 1.917], [8.473, 8.508, 9.703], [6.841, 2.806, 12.601], [13.29, 2.92, 8.066], [7.3, 2.016, 4.589], [12.897, 5.687, 13.773], [3.951, 6.682, 4.228], [0.125, 6.718, 7.899], [3.597, 4.169, 12.777], [4.999, 11.498, 10.106], [10.775, 7.831, 0.201], [8.841, 5.369, 4.95], [1.981, 4.975, 1.728], [10.655, 2.952, 5.068], [10.436, 7.65, 7.028], [3.928, 0.802, 11.407], [12.887, 9.777, 8.884]], "Se": [[12.441, 13.516, 1.178], [13.058, 8.068, 13.598], [1.962, 13.889, 12.342], [7.693, 10.142, 8.077], [4.623, 12.201, 0.706], [3.324, 2.986, 10.709], [13.021, 1.826, 1.714], [2.908, 4.564, 3.871], [5.892, 7.285, 3.113], [10.031, 9.72, 11.051], [13.596, 5.055, 2.015], [0.048, 11.098, 3.867], [12.768, 11.638, 10.397], [11.733, 11.459, 4.305], [6.759, 4.367, 4.159], [1.069, 4.556, 8.152], [6.416, 1.345, 6.716], [8.252, 13.168, 10.601], [0.555, 10.272, 7.239], [5.365, 10.096, 8.201], [11.38, 3.339, 9.455], [5.8, 4.703, 13.542], [10.786, 9.942, 7.65], [1.005, 10.772, 0.307], [5.848, 0.932, 3.034], [13.11, 7.64, 9.881], [9.44, 4.009, 6.818], [0.655, 1.406, 3.364], [2.203, 0.035, 2.235], [9.874, 13.246, 12.257], [10.531, 5.513, 13.67], [10.543, 4.72, 3.447], [9.461, 1.132, 4.138], [5.623, 0.824, 13.046], [13.968, 4.455, 12.038], [12.682, 2.078, 5.877], [9.56, 6.542, 8.932], [2.777, 6.999, 0.698], [2.499, 3.009, 0.507], [2.153, 8.127, 3.756], [7.122, 13.146, 6.328], [2.61, 6.296, 12.393], [10.155, 8.294, 2.433], [6.869, 11.465, 11.547], [4.536, 13.713, 9.357], [9.209, 9.314, 13.2], [4.351, 6.71, 6.652], [8.829, 0.181, 0.19], [8.594, 7.658, 5.459], [8.84, 2.487, 13.878], [7.49, 3.394, 10.348]], "Te": [[2.171, 8.336, 7.691], [3.216, 10.131, 11.351], [3.532, 10.335, 3.939], [6.102, 12.537, 3.974], [12.368, 13.272, 8.506], [10.496, 10.856, 2.217], [12.525, 6.666, 5.866], [6.595, 7.613, 11.202], [12.369, 2.541, 11.644], [5.789, 5.277, 9.941], [0.725, 0.796, 8.545], [6.171, 4.875, 7.064], [5.145, 9.758, 1.799]]}}, "run_times": ["a learned potential's quench at 0.5 K/ps in LAMMPS, 4 melts to a run, 4 runs (399 to 401 atoms): 4,553 to 5,691 s each on 4 vCPUs (AMD EPYC, Intel Xeon).", "a learned potential's quench of 6 small cells in LAMMPS (82 atoms): 196 s on 4 vCPUs (AMD EPYC).", "r²SCAN-D3 relaxation, 6 runs (78 to 82 atoms): 207 to 621 s each on 16 vCPUs (AMD EPYC, Intel Xeon).", "r²SCAN-D3 single point, 6 runs (78 to 82 atoms): 10 to 16 s each on 16 vCPUs (AMD EPYC, Intel Xeon).", "HSE06 single point, 6 runs (78 to 82 atoms): 33 to 109 s each on 16 vCPUs (AMD EPYC, Intel Xeon)."]}